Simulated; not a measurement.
{"reaction": "MoO2I2 + HCl → MoO2ClI + HI", "what": "Protolysis in the gas: the Cl of HCl takes the place of I on Mo, and that leaves with its H.", "about": "One reaction of two uncharged molecules in the gas. The first is a precursor for atomic layer or chemical vapour deposition, a fragment of one or the product of its earlier exchanges, and the other a co-reactant, etchant, by-product or radical that it may meet. Such reactions run where doses overlap, and are only analogues of those on a surface. The reaction was listed by rule, so the same pair may react faster in another way, and its molecules may never have been made. Each is taken as a monomer, though some, such as BH3 and many of Al's, dimerise. Formulas show which atoms are joined, and no multiple bonds.", "method": {"program": "PySCF 2.15.1, in Gaussian basis sets with density fitting. Elements beyond Kr have scalar-relativistic core potentials, and lighter ones no relativity.", "search": "The learned potential OrbMol-v2 searched each molecule's shapes, conformers and spins. It sought the path from random guesses with the bonds half made, and by drawing the free molecules together, and followed each saddle down on both sides. Isomers of one complex are taken to interconvert freely.", "structures": "The lowest few forms of each molecule and the lowest path's saddles were relaxed in ωB97X-D3(BJ), in def2-TZVP with def2-SVP on C and H. So were that path's intermediates, and the reactants' complex and the deepest one where the potential binds them by over 34 kJ/mol, in one whole spin. That functional also gave the harmonic vibrations (by finite differences), the dipoles, the Mayer bond orders and the Hirshfeld charges, whose free atoms are spherical, spin-restricted Hartree–Fock ones.", "energies": "Single points on those structures in def2-TZVPD, with no counterpoise correction. ωB97M-V is the main method, and each molecule has the spin that is lowest in it. Open shells are unrestricted, and so is a singlet saddle, pair's complex or molecule with a partly filled d shell, where ωB97X-D3(BJ) finds that lower. Those states were tested for stability only in that functional, from which the others start. The d⁰ molecules of Cr, Ru and Os were tested too, unless a doubt says otherwise, but are taken as open shells only where all four functionals prefer that by 8 kJ/mol or more, since exact exchange favours it. Other singlet molecules are restricted and untested. r²SCAN has no exact exchange, and usually puts barriers too low. Spin–orbit coupling is left out, but for the levels of free O, OH and halogen atoms, which are from separate first-order PBE0 runs in our DFT code.", "CCSD(T)": "On restricted Hartree–Fock orbitals with a frozen core, in def2-TZVPP, plus MP2's change on going to def2-QZVPP. It isn't extrapolated to a complete basis. Transition metals' outer s and p shells, and the d shells of Ga to Br and In to I, are correlated in these valence bases with no counterpoise correction, which overbinds their saddles and complexes (by up to 26 kJ/mol, or 39%, in a few tests in MP2).", "thermal_terms": "Ideal gases at 1 bar, of rigid rotors with unscaled harmonic vibrations, each in one conformer. The entropy of modes under about 100 cm⁻¹ is damped by Grimme's formula. All the methods share these terms.", "rates": "Transition-state theory from the free reactants over each saddle, with Eckart's tunnelling. That is in series with their meeting, as hard spheres 5 Å across, and with the products' parting, by detailed balance with such a meeting (or for a single product, with its falling apart at kT/h). They're forward rates, in the limit of high pressure, with any complex in a steady state. An error of 10 kJ/mol changes one eightfold at 300 °C. The shared entropies' error can be tenfold too, and isn't in the spread."}, "known_errors": ["Against measurements on small molecules, ωB97M-V missed three of our five marks. Its reaction enthalpies are off by 7 kJ/mol on average (8%) in 27 cases with no transition metal, which passed, and by 20 (24%) in 14 with one, which missed. Its 16 rates of abstraction are off threefold on average, which passed. Its 12 other rates are off twentyfold, and their changes between like cases by 106%, which missed. The worst are its only two of transition metals: Ti(NMe2)4 with NH3 is ten million times too slow, for no known reason, and Fe(CO)4 with H2, which changes spin, 20,000 times too fast. Its 20 activation energies are off by 7 kJ/mol (42%), which missed. In that order CCSD(T), which lacks that Ti case, is off by 6%, 16%, elevenfold, eightfold and 21%. Four more cases have no calculated rate. Nearly all the rates are of silanes and germanes, and none is of Mo, W, Ru, Rh or Ir, nor of an exchange between centres, a silylation, an addition to an oxo or a transfer of O.", "In 47 random cases with a rate, most of them small, a separate search from other random starts gave one over ten times higher in 1 (2%), by 300,000 times, and over ten times lower in 2.", "DFT refines only the potential's lowest saddle for a stage, unless that fails. "], "molecules": {"MoO2I2": {"spin": "singlet", "reacting_bonds": ["Mo–I 2.57 Å, order 1.12"], "charges_e": ["Mo +0.75"], "dipole_D": 1.74, "symmetry_number": 2}, "HCl": {"spin": "singlet", "reacting_bonds": ["H–Cl 1.28 Å, order 0.99"], "dipole_D": 1.26, "symmetry_number": 1}, "MoO2ClI": {"spin": "singlet", "reacting_bonds": ["Mo–Cl 2.24 Å, order 1.00"], "charges_e": ["Mo +0.82"], "dipole_D": 1.51, "symmetry_number": 1}, "HI": {"spin": "singlet", "reacting_bonds": ["H–I 1.61 Å, order 0.99"], "dipole_D": 0.51, "symmetry_number": 1}}, "reaction_enthalpy_at_298_K_kJ_mol": {"ωB97M-V": -2.0, "PW6B95-D3(BJ)": 3.8, "PBE0-D3(BJ)": 3.7, "r²SCAN-D4": -1.0, "CCSD(T)": 7.8, "range": "9.8 kJ/mol, of values near zero", "signs": "too near zero to tell"}, "of_which_zero_point_kJ_mol": -2.0, "reaction_entropy_at_298_K_J_mol_K": 8.5, "ωB97M-V_reaction_free_energy_at_1_bar_kJ_mol": {"100 °C": -5.3, "200 °C": -6.3, "300 °C": -7.4, "400 °C": -8.5}, "paths": [{"whole_spin": "singlet", "tries": 192, "path": "The lowest found. A lower one may exist.", "stages": [{"saddle_between": "the reactants' complex and the products' complex, by descents in DFT", "imaginary_mode_cm-1": "613i", "enthalpy_over_the_free_reactants_at_298_K_kJ_mol": {"ωB97M-V": 60.2, "PW6B95-D3(BJ)": 56.3, "PBE0-D3(BJ)": 47.9, "r²SCAN-D4": 45.4, "CCSD(T)": 57.3, "range": "14.8 kJ/mol, 28% of their mean size", "signs": "agree"}, "of_which_zero_point_kJ_mol": -4.2, "entropy_at_298_K_J_mol_K": -142.8, "parting": ["Mo–I 2.86 Å, order 0.62", "H–Cl 1.71 Å, order 0.30"], "forming": ["Mo–Cl 2.48 Å, order 0.67", "H–I 1.76 Å, order 0.64"], "charge_on_the_first_reactants_atoms_e": 0.08, "structure_Å": "Mo 0.00 0.00 0.00; I 2.02 0.75 1.88; I -2.34 -0.11 -1.15; O 0.32 -1.60 0.29; O 0.97 0.49 -1.25; Cl -1.12 1.53 1.60; H 0.46 1.50 2.24"}]}], "rates": {"°C": [100, 200, 300, 400], "log10_rate_constant_cm3_per_molecule_and_s": {"ωB97M-V": [-22.2, -20.3, -19.0, -18.1], "PW6B95-D3(BJ)": [-21.7, -19.9, -18.7, -17.8], "PBE0-D3(BJ)": [-20.5, -18.9, -17.9, -17.1], "r²SCAN-D4": [-20.1, -18.7, -17.7, -16.9], "CCSD(T)": [-21.8, -20.0, -18.7, -17.8], "range": [2.1, 1.6, 1.3, 1.2]}, "ωB97M-V_log10_chance_per_collision": [-12.8, -10.9, -9.7, -8.8], "ωB97M-V_limited_at_300_°C_by": "a saddle", "ωB97M-V_tunnelling_factor_at_the_highest_saddle": [1.3, 1.2, 1.1, 1.1]}, "run_times": ["search over shapes, conformers and spins, with the learned potential OrbMol-v2, 4 runs (2 to 5 atoms): 7 to 18 s each on 4 vCPUs (AMD EPYC, Intel Xeon).", "ωB97X-D3(BJ) relaxations and vibrations, and single points in four functionals, in PySCF, 2 runs (5 atoms): 254 to 438 s each on 8 vCPUs (AMD EPYC).", "ωB97X-D3(BJ) relaxations and vibrations, and single points in four functionals, in PySCF, 2 runs (2 atoms): 8 to 11 s each on 4 vCPUs (AMD EPYC).", "search for a reaction's path, with the learned potential OrbMol-v2, 2 runs (7 atoms): 99 to 261 s each on 16 vCPUs (AMD EPYC).", "ωB97X-D3(BJ) saddle search and vibrations, and single points in four functionals, in PySCF (7 atoms): 1,545 s on 8 vCPUs (AMD EPYC).", "CCSD(T) in a triple-zeta basis, and MP2 in that and a quadruple-zeta one, in PySCF (7 atoms): 2,300 s on 16 vCPUs (AMD EPYC).", "CCSD(T) in a triple-zeta basis, and MP2 in that and a quadruple-zeta one, in PySCF, 2 runs (5 atoms): 603 to 1,362 s each on 8 vCPUs (AMD EPYC).", "CCSD(T) in a triple-zeta basis, and MP2 in that and a quadruple-zeta one, in PySCF, 2 runs (2 atoms): 4 to 5 s each on 4 vCPUs (AMD EPYC)."]}